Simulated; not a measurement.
{"formula": "FrBiTe2", "space_group": "R-3m", "property": "band gap", "method": {"name": "HSE06, without phonons or spin–orbit coupling, but for the values that name the coupling", "program": "dft", "known_error": "In our tests on 56 compounds of Tl, Pb or Bi, HSE06 without spin–orbit coupling missed the measured gap by 0.5 eV on average, and was usually too wide."}, "notes": ["HSE06's band edges were sought on its k-mesh, at points where the ground state's bands lie at or near their edges, and where its own levels pointed to a narrower gap. So a place that symmetry doesn't fix is usually taken from those bands, and is only rough.", "The change that spin–orbit coupling makes to the gap is from HSE06 made self-consistent with it.", "The gap with the coupling is the one to compare with measurement.", "In our tests on 16 gaps under 4 eV, HSE06 with the coupling was 0.2 eV narrower than measured on average, and it can be 1 eV narrower in an ionic crystal.", "Coordinates of k are in the reciprocal axes of the conventional cell.", "The remaining notes are on the crystal's structure and ground state.", "Rough estimates, from structures that learned potentials relaxed, put some other structures of this formula higher, and DFT didn't calculate them.", "Nearly all the compounds of Fr from which the hull is built are copies of like elements' compounds, so a missing competing phase is likelier than usual."], "structure": {"cell": {"a": 4.584, "c": 27.202}, "sites": [["Fr", "3a", 0, 0, 0], ["Bi", "3b", 0, 0, 0.5], ["Te", "6c", 0, 0, 0.2305]], "relaxed_in": "r²SCAN+rVV10", "starting_structure": "a guess, made by putting other elements into another crystal's structure, with its cell estimated from like compounds, by learned potentials and a fit to DFT's volumes"}, "values": {"band_gap_eV": 1.53, "gap_type": "indirect", "valence_top_at": "near k = (0.01, 0.17, 0.53)", "conduction_bottom_at": "zone-boundary point k = (0, 0, 1.5)", "least_direct_gap_eV": 1.81, "least_direct_gap_at": "zone-boundary point k = (0, 0, 1.5)", "band_gap_with_spin_orbit_eV": 0.76, "least_direct_gap_with_spin_orbit_eV": 0.92}, "ground_state": {"method": "r²SCAN+rVV10", "program": "dft", "energy_above_hull_meV_per_atom": 0, "band_gap_eV": 1.3, "band_gap_with_spin_orbit_eV": 0.63, "magnetic_order": "none"}, "run_times": {"this_property": ["HSE06 single point with band energies, 2 runs (4 atoms): 9 s (25 k-points, bands at 3 k-points) and 13 s (100 k-points, bands at 5 k-points) on 16 vCPUs (Intel Xeon).", "HSE06+SOC single point with band energies (4 atoms, 25 k-points, bands at 3 k-points): 2.0 min on 32 vCPUs (Intel Xeon).", "Together these used 69 vCPU-minutes."]}}